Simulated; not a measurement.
{"property": "local vibrational modes of a defect", "host": "polar orthorhombic HfO₂", "formula": "HfO2", "defect": "a vacancy of Hf paired with an interstitial H", "symbol": "v_Hf–H_i", "charge": "-1", "space_group_of_the_host": "Pca2_1", "series": ["Local modes of an interstitial H paired with another defect, in polar orthorhombic HfO₂", "Local modes of v_Hf–H_i in polar orthorhombic HfO₂, by charge", "Local modes of v_Hf–H_i(-1) across hosts"], "method": "Every value is calculated by DFT, and not measured, in the plane-wave PAW program VASP 6.6.1, and is in the meta-GGA r²SCAN unless it's under another method's name. The cell has 96 sites, on the lattice of r²SCAN in our DFT code, with one mean-value k-point, a cutoff of 500 eV and the PAW files H_GW, Hf_sv_GW and O_GW_new. Its charge has a uniform background, and its forces no correction for that. Each run began with a rough one in PBEsol, from neutral atoms, whose mismatch in charge can set off a BRMIX warning there. The form and spin that it starts from were the lowest at this charge in HSE06, in a search of many sites, shapes and spins in our DFT code, on an earlier build, in which this charge is stable for some Fermi levels. That leaves out states whose carrier spreads into the host's bands. Such a search misses a lower form in about 4% of cases. r²SCAN relaxed that start, and moved each light atom (H#2 and O#1) by ±0.02 Å along three axes. The other force constants began as the perfect supercell's in r²SCAN, with guessed springs for new bonds. Those that a local mode needs were then calculated, by further moves along it, until at least 95% of it lay along calculated moves. That analysis is by our own code. To compare methods, the screened hybrid HSE06 and the GGAs PBEsol and RPBE were each set to relax the defect in that cell, and to move it there along the highest of those modes, up to three (only the highest of a degenerate set), allowing for a small change in their shape. All keep that one lattice. Each method's own would change its values. A stretch's anharmonic levels solve Schrödinger's equation on r²SCAN's curve along that mode alone. That leaves out its coupling to bends, rotation and the neighbours' own motion, which matters most for H between two atoms or in a strong hydrogen bond. There is no dispersion term, spin–orbit coupling, temperature or zero-point expansion of the lattice.", "lab_check": "For modes of H, r²SCAN passed a check against 43 measured lines, mostly stretches, in Si, Ge, III–V and II–VI compounds and oxides. Taking the anharmonic fundamental where one is given, it was 3.3% off on average and 12% at worst, and its changes between defects in one host were 15% off, with the right sign in all 61 that were over 3%. Ten of those stretches have only a harmonic value, which was 5% too high on average. With the same anharmonic shifts, HSE06 was about 4% off (mostly too high), PBEsol 6% (mostly too low) and RPBE 3%. For modes of heavier atoms, r²SCAN passed a check against 45 measured lines in semiconductors, with none in an oxide. It found no mode for one. Its harmonic values of the rest were 2.0% off on average and 9% at worst, and its changes between defects in one host were 8% off, with the right sign in 269 of the 270 that were over 3%. HSE06 was about 2% off, and PBEsol and RPBE 3 to 4% too low. Over both H and heavier atoms, 45 isotope shifts were 4.6% off. Most of the measured lines were read in abstracts, reviews and tables, and no mode in a gap of the host's bands was among them.", "known_error": "In 95 defects in oxides, nitrides and other crystals with wide gaps, a cell of about twice this size changed local modes by 0.5% on average and 2.6% at most, but for one that relaxed otherwise. A 2×2×2 k-mesh changed those of about 120 defects by 0.2% on average and 3% at most. Harder PAW files at 950 eV changed 115 defects' modes by 0.5% on average and 7% at most. Moving every atom changed three defects' by at most 0.2%. A mode near a band's edge can count as local in one cell and not in another, and one can be missed if it's weakly localised, above all in a gap, or if it lies mostly on a displaced neighbour. Under 1,000 cm⁻¹ HSE06's values, which come from its forces, are now and then rough. ", "definitions": "A local mode here lies outside the perfect crystal's phonon bands (over 1% above their top, or in a gap and 2.5% clear of them), and has at least 30% of its kinetic energy on the light atoms and their neighbours. The defect's other atoms may have modes of their own, which are given apart, and only where they were calculated and lie over 2% above the bands. The point group is that of the atoms within about 3 Å of the defect, to 0.05 Å. Modes that it makes degenerate are given as one, at their mean, since the cell's shape and its k-points can split them, and can lower the point group too. Wavenumbers are harmonic unless they're called anharmonic, and are for each element's commonest isotope. Whether a mode shows in infrared absorption or Raman scattering isn't calculated. A light atom's force constants and own wavenumbers are with every other atom held, along its three principal axes, and aren't lines of a spectrum. Its quartiles are those of the wavenumbers among which its kinetic energy along that axis is shared once all atoms move. Inside the host's bands these are rough, since they rest mostly on the perfect crystal's force constants, and are no sharp lines. A small v is a vacancy.", "notes": ["In the search this charge was stable over less than 0.15 eV of Fermi levels in HSE06 and not stable in r²SCAN, so it may not occur in equilibrium.", "In the run with a net spin of 2 μB the energy stopped changing before the density was self-consistent, so that energy is rough."], "structure_in_r²SCAN": {"shape": "One H lies between the sites, with 1 O at 0.98 Å. A 7-fold site of Hf is empty, 1.39 Å from the H. Of the host's other atoms, these have drawn together: O–O from 2.72 to 1.49 Å. Of the host's other atoms, these have drawn apart: Hf–O from 2.14 to 3.22 Å.", "point_group": "C1", "atoms_Å": {"O#1": "0.000 0.000 0.000", "H#2": "-1.529 -0.746 2.195", "O#3": "-1.018 -0.262 2.874", "O#4": "-1.466 0.241 0.055", "Hf#5": "1.117 1.555 0.898", "Hf#6": "0.728 -1.282 -1.673", "Hf#7": "-1.709 1.460 -1.688", "O#8": "-2.979 -2.184 2.207"}, "largest_force_left_eV/Å": 0.008}, "electrons_in_r²SCAN": {"net_spin_μB": 0, "least_gap_within_one_spin_at_the_k_point_eV": 3.9, "energies_of_other_net_spins_above_it_unrelaxed_eV": {"2 μB": 3.14}}, "top_of_the_host's_phonon_bands_in_r²SCAN": "786 cm⁻¹, from the force constants of a perfect cell of 144 sites. Those lack the long-range field of the longest longitudinal optical waves, which may lie higher, or in a gap. Without that field a gap among the optical bands can also close, and a mode in it then isn't listed.", "local_modes": [{"r²SCAN_wavenumber_cm⁻¹": 3510, "degeneracy": 1, "lies": "346% above the host's phonon bands", "motion": "It mainly stretches O#3–H#2.", "shares_of_its_kinetic_energy": {"H#2": 0.94, "O#3": 0.06}, "moves_for_a_longest_of_1": {"H#2": "-0.51 -0.49 -0.70", "O#3": "0.03 0.03 0.04"}, "changes_of_bonds_with_those_moves": {"H#2–O#3": 1.06}, "isotopes_in_r²SCAN": [{"change": "D in place of H at H#2", "wavenumber_cm⁻¹": 2555, "shift_cm⁻¹": -955.6, "ratio_of_H's_to_D's": 1.374}, {"change": "¹⁸O in place of ¹⁶O at O#3", "wavenumber_cm⁻¹": 3499, "shift_cm⁻¹": -11.3}], "anharmonic_in_r²SCAN": {"fundamental_cm⁻¹": 3310, "change_from_the_harmonic_%": -5.7, "first_overtone_cm⁻¹": 6404, "fundamental_with_D_cm⁻¹": 2450, "ratio_of_H's_to_D's": 1.351, "change_in_O#3–H#2_in_Å_and_energy_in_eV": ["-0.256 2.892", "-0.128 0.491", "0.000 0.000", "0.128 0.261", "0.256 0.781", "0.384 1.326", "0.512 1.794"], "notes": ["Of the terms that are left out, the neighbours' giving way to its mean pull would by itself lower it by roughly 2%."]}, "by_method_cm⁻¹": {"r²SCAN": 3510, "HSE06": 3600, "PBEsol": 3262, "RPBE": 3375}, "methods'_range_as_%_of_their_mean": 9.8}, {"r²SCAN_wavenumber_cm⁻¹": 1032, "degeneracy": 1, "lies": "31% above the host's phonon bands", "motion": "H#2 moves across its bond to O#3: a bend, or wag.", "shares_of_its_kinetic_energy": {"H#2": 0.92, "O#3": 0.07}, "moves_for_a_longest_of_1": {"H#2": "-0.67 0.74 -0.03", "O#3": "0.05 -0.05 0.00"}, "isotopes_in_r²SCAN": [{"change": "D in place of H at H#2", "no_value": "It then mixes with other modes, or no longer counts as local."}, {"change": "¹⁸O in place of ¹⁶O at O#3", "wavenumber_cm⁻¹": 1029, "shift_cm⁻¹": -3.7}], "by_method_cm⁻¹": {"r²SCAN": 1032, "HSE06": 1040, "PBEsol": 1017, "RPBE": 1036}, "methods'_range_as_%_of_their_mean": 2.3}, {"r²SCAN_wavenumber_cm⁻¹": 852, "degeneracy": 1, "lies": "8% above the host's phonon bands", "motion": "It mainly stretches O#4–O#1.", "shares_of_its_kinetic_energy": {"O#1": 0.53, "O#4": 0.46}, "moves_for_a_longest_of_1": {"O#1": "1.00 -0.07 -0.01", "H#2": "0.07 -0.04 -0.02", "O#4": "-0.92 0.18 -0.04"}, "changes_of_bonds_with_those_moves": {"O#1–O#4": 1.93, "O#1–Hf#5": -0.48, "O#1–Hf#6": -0.38, "O#1–Hf#7": 0.63}, "isotopes_in_r²SCAN": [{"change": "¹⁸O in place of ¹⁶O at O#1", "wavenumber_cm⁻¹": 826, "shift_cm⁻¹": -25.4}, {"change": "¹⁸O in place of ¹⁶O at O#4", "wavenumber_cm⁻¹": 830, "shift_cm⁻¹": -22.1}], "by_method_cm⁻¹": {"r²SCAN": 852, "HSE06": 939, "PBEsol": 859, "RPBE": 818}, "methods'_range_as_%_of_their_mean": 13.9}], "light_atoms_in_r²SCAN": [{"atom": "H#2", "neighbours_Å": {"O#3": 0.978}, "nearest_N_O_or_F_that_it_faces": "O#8, at 2.04 Å from it and 2.83 Å from O#3, with an angle of 136° at the H", "principal_axes": [{"axis": "-0.51 -0.49 -0.70", "force_constant_eV/Å²": 43.1, "own_wavenumber_cm⁻¹": 3409, "quartiles_cm⁻¹": [3510, 3510, 3510]}, {"axis": "-0.67 0.74 -0.03", "force_constant_eV/Å²": 3.74, "own_wavenumber_cm⁻¹": 1004, "quartiles_cm⁻¹": [1030, 1030, 1030]}, {"axis": "-0.53 -0.46 0.71", "force_constant_eV/Å²": 1.08, "own_wavenumber_cm⁻¹": 540, "quartiles_cm⁻¹": [480, 580, 600]}], "harmonic_zero_point_energy_saved_by_D_meV": 87}, {"atom": "O#1", "neighbours_Å": {"O#4": 1.487, "Hf#5": 2.115, "Hf#6": 2.23, "Hf#7": 2.811}, "principal_axes": [{"axis": "-0.99 -0.06 -0.08", "force_constant_eV/Å²": 24.6, "own_wavenumber_cm⁻¹": 646, "quartiles_cm⁻¹": [230, 850, 850]}, {"axis": "-0.10 0.82 0.57", "force_constant_eV/Å²": 15.6, "own_wavenumber_cm⁻¹": 515, "quartiles_cm⁻¹": [480, 530, 560]}, {"axis": "-0.03 -0.57 0.82", "force_constant_eV/Å²": 5.01, "own_wavenumber_cm⁻¹": 292, "quartiles_cm⁻¹": [230, 280, 340]}]}], "bonds_by_method_Å": {"H#2–O#3": {"r²SCAN": 0.978, "HSE06": 0.973, "PBEsol": 0.997, "RPBE": 0.986}, "H#2···O#8": {"r²SCAN": 2.042, "HSE06": 2.067, "PBEsol": 1.925, "RPBE": 1.927}, "O#1–O#4": {"r²SCAN": 1.487, "HSE06": 1.455, "PBEsol": 1.472, "RPBE": 1.497}}, "host_crystal": {"primitive_cell_Å": ["0.0000 5.0301 0.0000", "0.0000 0.0000 5.0588", "5.2461 0.0000 0.0000"], "supercell_matrices": {"96 sites": [[0, 0, 2], [1, 2, 0], [-2, 0, 1]]}}, "run_times": ["r²SCAN relaxation, force constants and local modes, in VASP, in the small cell (96 atoms): 2,219 s on 32 vCPUs (AMD EPYC).", "HSE06 relaxation and displacements, in VASP, in the small cell (96 atoms): 10,575 s on 32 vCPUs (Intel Xeon).", "PBEsol relaxation and displacements, in VASP, in the small cell (96 atoms): 1,120 s on 16 vCPUs (AMD EPYC).", "RPBE relaxation and displacements, in VASP, in the small cell (96 atoms): 4,380 s on 16 vCPUs (AMD EPYC).", "r²SCAN single point at another spin, in VASP, in the small cell (96 atoms): 223 s on 32 vCPUs (AMD EPYC)."]}